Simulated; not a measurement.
{"property": "ideal shear strength", "host": "RhSi", "host_structure": "B20", "load": "shear on (0 0 1) along [1 0 0]", "series": ["Ideal strengths of B20 RhSi", "The ideal strength of B20 crystals in shear on (0 0 1) along [1 0 0]"], "definition": "The crystal's (0 0 1) planes, whose normal is z, are sheared evenly towards [1 0 0], which is x, with its atoms and the other five stresses relaxed. The ideal strength is the first peak of the true stress against the engineering strain, along a path that keeps the cell's periodicity and the symmetry that the load leaves. It is an upper bound for a crystal with no defects, and real ones usually fail far below it.", "method": "r²SCAN, PBEsol and RPBE each relaxed the crystal and followed its own path, in VASP 6.6.1 (a patched build), in a cell of 8 atoms with 864 k-points and Methfessel–Paxton smearing of 0.2 eV. All values are from plane waves to 600 eV and the PAW datasets Rh_sv_GW and Si. Stresses were corrected for the basis's Pulay stress. An optimiser of ours relaxed whatever the load's symmetry leaves free, until what was left should change the stress by about 1% or 0.02 GPa, though a point, even the peak, can be some 6% high where the crystal is about to give way. The highest point was then nudged, within that symmetry, and relaxed again more tightly. A fall of under 2% or 0.12 GPa isn't counted as a peak. The peak is the highest calculated point, so its strain can be off by half a step, and its stress can be about 2% low. The runs had no spin, and at the highest stress a start from parallel moments found no lower state. r²SCAN's path was tested near its highest stress, and further back if it was unstable there. The test took the phonons by finite displacements (Phonopy), at Γ alone, and long waves in every direction from the elastic constants under that stress. It misses instabilities at other wavevectors, and any that has healed by that strain. Wavevectors are in the conventional cell's reciprocal vectors. There is no spin–orbit coupling, zero-point motion or temperature.", "known_errors": "On the cases calculated so far, the main method missed its check against published measurements, most of them taken from abstracts or at second hand: a crystal's lowest limit in shear differed from the stress at an indenter's first pop-in by 38% (1.9 GPa) at the median of 22 crystals, and was the higher in 12, and the order was right in 83% of the pairs whose measurements differ by over 30%. In a sample of cases, a finer k-mesh with less smearing moved most peaks by under 1%, but several metals' by up to 7%. Where a curve pauses, the mesh can also decide whether that pause counts as the first peak, and so change the value severalfold. Single points in a second code, our DFT code, on the same structures gave most peak stresses within 2%, and all over 1 GPa within 6%. A metal's first slope is less certain than its peak. ", "peak_stress_GPa": {"r2SCAN": 12.7, "PBEsol": 12.3, "RPBE": 10.8}, "agreement": "The methods span 1.9 GPa, or 16% of their mean size.", "strain_at_the_peak_percent": {"r2SCAN": 17.5, "PBEsol": 15.8, "RPBE": 15.8}, "how_the_path_ends": {"r2SCAN, PBEsol and RPBE": "The stress passes through a smooth peak."}, "earlier_instability": "In r²SCAN no tested phonon or long wave is clearly unstable at a strain of 15.8%, where the stress is 99% of its highest.", "peak_stress_over_modulus_under_this_load_r2SCAN": 0.124, "unstrained_crystal": {"space_group": "P2_13 (198)", "conventional_cell_to_which_the_indices_refer": {"r2SCAN": {"a_ang": 4.682}, "PBEsol": {"a_ang": 4.674}, "RPBE": {"a_ang": 4.739}}, "modulus_under_this_load_from_the_elastic_constants_r2SCAN_GPa": 103, "the_same_from_a_parabola_through_the_path's_first_three_points_r2SCAN_GPa": 103, "structure_r2SCAN": {"cell_ang": [[4.682, 0.0, 0.0], [0.0, 4.682, 0.0], [0.0, 0.0, 4.682]], "atoms_ang": ["Rh 0.715 0.715 0.715", "Rh 1.626 3.967 3.056", "Rh 3.967 3.056 1.626", "Rh 3.056 1.626 3.967", "Si 3.943 3.943 3.943", "Si 3.081 0.740 1.602", "Si 0.740 1.602 3.081", "Si 1.602 3.081 0.740"]}}, "path_r2SCAN": {"columns": ["strain_percent", "stress_GPa", "energy_meV_per_atom", "volume_change_percent", "strain_along_z_percent", "the_Rh–Rh_bond_that_stretches_most_ang"], "rows": ["0.0 | 0.0 | 0.0 | 0.0 | 0.0 | 2.891", "1.4 | 1.44 | 0.8 | 0.0 | 0.0 | 2.909", "3.5 | 3.57 | 5.0 | 0.1 | 0.0 | 2.939", "7.0 | 6.96 | 19.8 | 0.2 | 0.2 | 2.995", "10.5 | 9.96 | 43.5 | 0.5 | 0.4 | 3.063", "14.0 | 12.1 | 74.3 | 0.9 | 0.7 | 3.157", "15.8 | 12.6 | 91.2 | 1.2 | 0.8 | 3.216", "17.5 | 12.7 | 108.4 | 1.5 | 0.8 | 3.283", "18.4 | 12.5 | 116.8 | 1.6 | 0.8 | 3.324", "19.2 | 12.0 | 124.6 | 1.8 | 0.6 | 3.368", "21.0 | 4.63 | 134.3 | 2.0 | -1.8 | 3.569"]}, "tests_of_stability_r2SCAN": {"columns": ["strain_percent", "lowest_phonon", "stiffness_of_the_softest_long_wave_GPa"], "rows": ["15.8 | 2.92 THz at Γ | 9.2"]}, "path_PBEsol_strain_percent_and_stress_GPa": "0.0 0.0; 1.4 1.43; 3.5 3.56; 7.0 6.95; 10.5 9.85; 14.0 11.9; 15.8 12.3; 17.5 12.1; 21.0 -13.3", "path_RPBE_strain_percent_and_stress_GPa": "0.0 0.0; 1.4 1.27; 3.5 3.16; 7.0 6.15; 10.5 8.72; 14.0 10.5; 15.8 10.8; 17.5 10.7; 21.0 -11.9", "at_the_highest_stress_r2SCAN": {"space_group": "P2_1 (4)", "stresses_xx_yy_zz_yz_xz_xy_GPa_tension_positive": [0.0, 0.01, 0.0, 0.0, 12.7, 0.0], "bonds_in_the_cell_with_their_lengths_unstrained_and_here_ang": ["2 Rh–Rh: 2.89 to 3.28", "2 Si–Si: 2.90 to 3.26", "2 Rh–Si: 2.52 to 2.82", "2 Si–Si: 2.90 to 3.07", "2 Rh–Si: 2.48 to 2.60", "2 Rh–Si: 2.48 to 2.59", "2 Rh–Si: 2.53 to 2.63", "15 more sets", "2 Si–Si: 2.90 to 2.77", "2 Si–Si: 2.90 to 2.76", "2 Rh–Rh: 2.89 to 2.73"], "structure": {"cell_ang": [[4.751, 0.0, 0.0], [0.0, 4.644, 0.0], [0.819, 0.0, 4.721]], "atoms_ang": ["Rh 0.939 0.680 0.813", "Rh 2.198 3.951 3.111", "Rh 4.221 3.002 1.548", "Rh 3.782 1.629 3.971", "Si 4.656 3.933 3.932", "Si 3.379 0.724 1.534", "Si 1.323 1.611 3.150", "Si 1.781 3.046 0.827"]}}, "run_times": ["r²SCAN relaxation of the crystal, in VASP (8 atoms): 1,737 s on 32 vCPUs (AMD EPYC).", "r²SCAN relaxations along the path, in VASP, 3 runs (8 atoms): 495 to 1,370 s each on 32 vCPUs (AMD EPYC).", "r²SCAN single point at the peak, and a trial of moments, in VASP (8 atoms): 528 s on 32 vCPUs (AMD EPYC).", "r²SCAN phonons and stiffness of the unstrained crystal, in VASP (32 atoms): 4,764 s on 32 vCPUs (AMD EPYC).", "r²SCAN phonons and stiffness of the strained crystal, in VASP (8 atoms): 4,847 s on 32 vCPUs (Intel Xeon).", "PBEsol relaxation of the crystal, in VASP (8 atoms): 66 s on 32 vCPUs (AMD EPYC).", "PBEsol relaxations along the path, in VASP, 2 runs (8 atoms): 234 to 2,228 s each on 32 vCPUs (AMD EPYC, Intel Xeon).", "RPBE relaxation of the crystal, in VASP (8 atoms): 128 s on 32 vCPUs (AMD EPYC).", "RPBE relaxations along the path, in VASP, 2 runs (8 atoms): 284 to 2,019 s each on 32 vCPUs (AMD EPYC, Intel Xeon)."]}